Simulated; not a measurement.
{"material": "Pmc2₁ ScAlN₂(010) [wurtzite (10-10)] on Pnma PrScO₃(001)", "family": "junctions of semiconductors and insulators", "design": {"substrate": "PrScO3", "film": "ScAlN2", "fit": 1}, "method": "One abrupt interface between two stoichiometric slabs in vacuum, at 0 K, with the film strained to the substrate. Indices are on the axes of each space group's standard setting. Each crystal was relaxed beforehand in r²SCAN+rVV10 in VASP. The learned potential PET-MAD ranked its faces and endings, and with D3 chose the arrangement, and but for magnetic metals and some other magnets set the film's thinning and inner displacements and each slab's far face, which DFT holds as they are. r²SCAN+rVV10 in our DFT code (PAW, 480 eV, dipole correction) relaxed up to 6 Å on each side of the interface, and the same atoms of each slab alone, for up to three pairs of endings. The values are those of the pair with the highest work of separation less the cost of its two cuts, which is the potential's less what the bare slabs gain in DFT. Band edges are those of the unstrained bulk crystals in HSE06, plus any spin–orbit shift from r²SCAN in VASP, lined up by the atoms' potentials in each slab's middle, and followed to the interface along any field there.", "check_against_measurements": {"summary": "The valence offsets were compared with published measurements on 103 pairs, whatever face was measured, and the conduction offsets on 40, many of them derived from measured gaps. They were 0.91 and 0.93 eV off (root mean square). Half of the valence offsets were within 0.38 eV, but 19 missed by over 1 eV, and the worst by 3.9 eV. Sorted afterwards, those with a face that is said to be made neutral by a partly filled plane, or with a warning of a field, did no better than predicting no change, and those with a gap of over 6 eV were about 1.2 eV off. The work and the dipole are unchecked. About a fifth of the library was added after this comparison: most of its magnets, ordered alloys and semimetals, every crystal of over 24 atoms, and those with Pr, Nd or a noble gas.", "properties": {"valence offset": {"bar": "missed, with a mean error in a change of 0.92 eV, against a bar of 0.35 and 1.76 for predicting no change", "least_change_taken_as_resolved": "0.95 eV"}, "conduction offset": {"bar": "missed, with a mean error in a change of 0.70 eV, against a bar of 0.35 and 1.42 for predicting no change", "least_change_taken_as_resolved": "0.95 eV"}}}, "warnings": ["Under this face, ScAlN₂'s ordered cell has planes with unlike shares of Sc and Al, where a random alloy's are alike. So its bare levels and the values belong to this ordering and ending, and needn't be the alloy's.", "The 4f electrons of Pr are held in the core, as for a trivalent atom, by pslibrary's PAW files with an added f projector that was set by agreement with VASP.", "In real PrScO₃, 4f levels can lie inside this gap, which may then be narrower by over 1 eV, with a higher valence edge, and neither code has them.", "ScAlN₂ is a small ordered cell, which stands for a crystal whose mixed atoms are usually disordered. Its gap and band edges may differ from a random one's by a few tenths of an eV.", "Nothing tests how far the two crystals would react in time, or whether this interface could be grown. Other faces, endings or oxygen contents can give very different values."], "substrate": {"formula": "PrScO3", "space_group": "Pnma", "lattice_lengths_A": [5.805, 8.038, 5.608], "face": "(001)", "cells_in_the_ending": 1, "outer_planes_before_relaxing": "O₂, O at 0.5 Å, Pr₂Sc₂ at 1.1 Å, O at 1.7 Å", "on_the_relaxed_bare_face": "each element's outermost atom lies at a depth of 0.0 Å for O, 0.5 Å for Pr and 0.9 Å for Sc", "hse06_gap_eV": 6.07, "r2scan_rvv10_gap_without_spin_orbit_coupling_eV": 4.87, "spin_orbit_coupling_included": true, "bare_ionisation_energy_eV": 6.49, "bare_electron_affinity_eV": 0.43}, "film": {"formula": "ScAlN2", "space_group": "Pmc2_1", "lattice_lengths_A": [3.322, 5.916, 4.934], "face": "(010)", "cells_in_the_ending": 1, "outer_planes_before_relaxing": "ScN, AlN at 1.0 Å, AlN at 2.8 Å", "on_the_relaxed_bare_face": "each element's outermost atom lies at a depth of 0.0 Å for Sc, 0.0 Å for N and 0.9 Å for Al", "note": "The lattice lengths are the unstrained crystal's, and the bare levels the strained film's.", "hse06_gap_eV": 4.21, "r2scan_rvv10_gap_without_spin_orbit_coupling_eV": 3.37, "spin_orbit_coupling_included": false, "bare_ionisation_energy_eV": 4.61, "bare_electron_affinity_eV": 0.4}, "fit": "3 cells of ScAlN₂(010) on 1 of PrScO₃(001), with [10-1] along [100], in 46.7 Å² and 166 atoms; the film is strained by −0.3% and −4.8% in the plane and +2.8% along its normal", "values": {"valence_offset_eV": 2.23, "conduction_offset_eV": 0.38, "work_of_separation_J_per_m2": 1.86, "shortest_distance_across_A": 2.15, "interface_dipole_eV": 0.35, "alignment": "staggered (type II), with the lower conduction edge in PrScO₃ and the higher valence edge in ScAlN₂"}, "standard_errors": {}, "definitions": {"valence_offset_eV": "The film's valence edge less the substrate's.", "conduction_offset_eV": "The film's conduction edge less the substrate's.", "work_of_separation_J_per_m2": "The energy to part the interface into two relaxed slabs, with the film still strained.", "shortest_distance_across_A": "The shortest distance between an atom of the substrate and one of the film.", "interface_dipole_eV": "How far joining raises the film's levels against the substrate's, from where a common vacuum level puts them."}, "search": ["the learned potential PET-MAD, with D3's dispersion, relaxed 32 placings, and has a work of separation of 1.90 J/m² for this one", "PrScO₃ ends, before relaxing and in one cell of its face, in O₂, O at 0.5 Å, Pr₂Sc₂ at 1.1 Å, O at 1.7 Å", "ScAlN₂ ends, before relaxing and in one cell of its face, in ScN, AlN at 1.0 Å, AlN at 2.8 Å", "ScAlN₂'s indices are on its ordered cell's axes, and its (010) is the (10-10) face of its parent wurtzite", "the potential has no spin, and was given La in place of Pr"], "other_endings": [], "bonding": "shortest distance across 2.15 Å (Sc–O, the film's atom first); contacts within 1.17 times their covalent radii and 0.7 Å of both atoms' shortest: Sc–O 10.7 per nm² at 2.15–2.57 Å, N–Sc 2.1 per nm² at 2.37 Å, N–Pr 4.3 per nm² at 2.56–3.03 Å, Sc–Sc 2.1 per nm² at 2.89 Å", "structure": {"cell_A": [[5.805, 0.0, 0.0], [0.0, 8.038, 0.0], [0.0, 0.0, 56.0]], "symbols": "O O O Pr Sc Sc Pr O O O O O O Pr Sc Sc Pr O O O O O O Pr Sc Sc Pr O O O O O O Pr Sc Sc Pr O O O O O O Pr Sc Sc Pr O O O O O O Pr Sc Sc Pr O O O O O O Pr Sc Sc Pr O O O Sc N Al N N Al N Sc Sc N Al N N Al N Sc Sc N Al N N Al N Sc Sc N Al N N Al N Sc Sc N Al N N Al N Sc Sc N Al N N Al N Sc Sc N Al N N Al N Sc Sc N Al N N Al N Sc Sc N Al N N Al N Sc Sc N Al N N Al N Sc Sc N Al N N Al N Sc Sc N Al N N Al N Sc", "substrate_atoms": 70, "positions_from_the_learned_potential_A": [[2.04, 3.9, 6.82], [2.04, 0.12, 6.82], [0.1, 6.03, 7.25], [3.08, 2.02, 7.64], [0.21, 8.0, 7.72], [0.21, 4.07, 7.71], [2.79, 6.03, 7.54], [5.55, 2.01, 7.84], [4.13, 4.41, 8.82], [4.14, 7.64, 8.83], [1.12, 4.33, 9.46], [1.13, 7.73, 9.46], [2.69, 2.01, 9.94], [5.51, 6.03, 10.4], [2.93, 8.03, 10.5], [2.93, 4.03, 10.5], [0.28, 2.01, 10.55], [3.1, 6.03, 11.05], [4.63, 3.57, 11.65], [4.63, 0.45, 11.65], [1.74, 3.58, 12.19], [1.74, 0.44, 12.19], [0.21, 6.03, 12.73], [3.21, 2.01, 13.24], [0.0, 0.0, 13.32], [0.0, 4.02, 13.32], [2.59, 6.03, 13.39], [5.59, 2.01, 13.9], [4.07, 4.46, 14.44], [4.07, 7.6, 14.44], [1.17, 4.46, 15.0], [1.17, 7.6, 15.0], [2.69, 2.01, 15.54], [5.49, 6.03, 16.04], [2.9, 0.0, 16.12], [2.9, 4.02, 16.12], [0.31, 2.01, 16.2], [3.12, 6.03, 16.7], [4.64, 3.58, 17.24], [4.64, 0.44, 17.24], [1.74, 3.58, 17.8], [1.74, 0.44, 17.8], [0.21, 6.03, 18.34], [3.21, 2.01, 18.85], [0.0, 0.0, 18.92], [0.0, 4.02, 18.92], [2.59, 6.03, 19.0], [5.59, 2.01, 19.51], [4.07, 4.46, 20.04], [4.07, 7.6, 20.04], [1.18, 4.45, 20.59], [1.14, 7.65, 20.64], [2.68, 1.99, 21.19], [5.49, 6.04, 21.61], [2.87, 0.02, 21.81], [2.89, 3.97, 21.68], [0.26, 1.89, 21.84], [3.09, 6.02, 22.2], [4.67, 3.61, 22.77], [4.56, 0.42, 22.97], [1.8, 3.64, 23.44], [1.64, 0.37, 23.51], [0.17, 6.05, 23.97], [3.18, 2.08, 24.72], [5.58, 7.96, 24.74], [5.77, 4.03, 24.35], [2.52, 5.93, 24.43], [5.72, 2.05, 25.09], [4.21, 4.44, 25.49], [3.58, 7.61, 25.51], [3.96, 1.82, 49.18], [1.85, 0.34, 49.16], [1.12, 1.85, 48.26], [2.72, 2.96, 48.1], [0.79, 1.63, 46.41], [5.04, 0.55, 46.28], [3.83, 1.71, 45.33], [2.03, 0.48, 45.28], [3.96, 1.82, 43.18], [1.89, 0.37, 43.13], [1.16, 1.88, 42.16], [2.72, 2.96, 42.04], [0.78, 1.62, 40.35], [5.03, 0.54, 40.23], [3.83, 1.71, 39.26], [2.03, 0.48, 39.21], [3.96, 1.82, 37.1], [1.89, 0.37, 37.05], [1.16, 1.88, 36.08], [2.72, 2.96, 35.96], [0.78, 1.62, 34.28], [5.03, 0.54, 34.16], [3.83, 1.71, 33.18], [2.03, 0.48, 33.13], [3.95, 1.82, 31.02], [1.91, 0.37, 30.98], [1.15, 1.89, 30.03], [2.68, 2.98, 29.91], [0.79, 1.62, 28.23], [5.06, 0.55, 28.09], [3.75, 1.76, 27.22], [2.13, 0.37, 27.24], [2.03, 4.5, 49.18], [5.72, 3.02, 49.16], [4.99, 4.53, 48.26], [0.78, 5.64, 48.1], [4.66, 4.3, 46.41], [3.1, 3.23, 46.28], [1.89, 4.39, 45.33], [0.09, 3.16, 45.28], [2.03, 4.5, 43.18], [5.76, 3.05, 43.13], [5.03, 4.56, 42.16], [0.78, 5.64, 42.04], [4.65, 4.3, 40.35], [3.1, 3.22, 40.23], [1.89, 4.39, 39.26], [0.1, 3.16, 39.21], [2.03, 4.5, 37.1], [5.76, 3.05, 37.05], [5.03, 4.56, 36.08], [0.78, 5.64, 35.96], [4.65, 4.3, 34.28], [3.1, 3.22, 34.16], [1.89, 4.39, 33.18], [0.1, 3.16, 33.13], [2.01, 4.51, 31.04], [5.75, 3.05, 31.0], [5.03, 4.56, 30.02], [0.79, 5.64, 29.85], [4.58, 4.33, 28.27], [2.97, 3.28, 28.07], [1.69, 4.31, 26.96], [5.71, 3.06, 27.1], [0.1, 7.18, 49.18], [3.79, 5.7, 49.16], [3.06, 7.21, 48.26], [4.65, 0.28, 48.1], [2.72, 6.98, 46.41], [1.17, 5.9, 46.28], [5.76, 7.07, 45.33], [3.96, 5.84, 45.28], [0.09, 7.18, 43.18], [3.83, 5.73, 43.13], [3.1, 7.24, 42.16], [4.65, 0.28, 42.04], [2.72, 6.98, 40.35], [1.16, 5.9, 40.23], [5.76, 7.07, 39.26], [3.97, 5.84, 39.21], [0.09, 7.18, 37.1], [3.83, 5.73, 37.05], [3.1, 7.24, 36.08], [4.65, 0.28, 35.96], [2.72, 6.98, 34.28], [1.16, 5.9, 34.16], [5.76, 7.07, 33.18], [3.97, 5.84, 33.13], [0.11, 7.16, 31.03], [3.84, 5.72, 31.02], [3.13, 7.21, 30.05], [4.67, 0.27, 29.9], [2.82, 6.86, 28.26], [1.23, 5.82, 28.02], [0.16, 7.15, 26.99], [4.2, 5.88, 27.05]], "relaxed_positions_A": [[2.04, 3.9, 6.82], [2.04, 0.12, 6.82], [0.1, 6.03, 7.25], [3.08, 2.02, 7.64], [0.21, 8.0, 7.72], [0.21, 4.07, 7.71], [2.79, 6.03, 7.54], [5.55, 2.01, 7.84], [4.13, 4.41, 8.82], [4.14, 7.64, 8.83], [1.12, 4.33, 9.46], [1.13, 7.73, 9.46], [2.69, 2.01, 9.94], [5.51, 6.03, 10.4], [2.93, 8.03, 10.5], [2.93, 4.03, 10.5], [0.28, 2.01, 10.55], [3.1, 6.03, 11.05], [4.63, 3.57, 11.65], [4.63, 0.45, 11.65], [1.74, 3.58, 12.19], [1.74, 0.44, 12.19], [0.21, 6.03, 12.73], [3.21, 2.01, 13.24], [0.0, 0.0, 13.32], [0.0, 4.02, 13.32], [2.59, 6.03, 13.39], [5.59, 2.01, 13.9], [4.07, 4.46, 14.44], [4.07, 7.6, 14.44], [1.17, 4.46, 15.0], [1.17, 7.6, 15.0], [2.69, 2.01, 15.54], [5.49, 6.03, 16.04], [2.9, 0.0, 16.12], [2.9, 4.02, 16.12], [0.31, 2.01, 16.2], [3.12, 6.03, 16.7], [4.64, 3.58, 17.24], [4.64, 0.44, 17.24], [1.74, 3.58, 17.8], [1.74, 0.44, 17.8], [0.21, 6.03, 18.34], [3.21, 2.01, 18.85], [0.0, 0.0, 18.92], [0.0, 4.02, 18.92], [2.59, 6.03, 19.0], [5.59, 2.01, 19.51], [4.07, 4.46, 20.04], [4.07, 7.6, 20.04], [1.18, 4.47, 20.58], [1.15, 7.63, 20.62], [2.67, 1.98, 21.15], [5.46, 6.04, 21.58], [2.87, 0.01, 21.8], [2.89, 3.97, 21.67], [0.31, 1.88, 21.85], [3.1, 6.0, 22.2], [4.68, 3.57, 22.73], [4.56, 0.43, 22.95], [1.8, 3.61, 23.41], [1.65, 0.38, 23.47], [0.18, 6.05, 23.91], [3.24, 2.05, 24.63], [5.57, 7.94, 24.72], [5.77, 4.02, 24.3], [2.49, 5.9, 24.41], [5.74, 2.05, 25.06], [4.2, 4.45, 25.44], [3.55, 7.62, 25.47], [3.95, 1.85, 49.13], [1.83, 0.37, 49.11], [1.11, 1.88, 48.21], [2.7, 2.99, 48.05], [0.77, 1.66, 46.36], [5.02, 0.58, 46.24], [3.81, 1.74, 45.28], [2.01, 0.51, 45.23], [3.95, 1.85, 43.13], [1.87, 0.4, 43.08], [1.14, 1.91, 42.11], [2.7, 2.99, 41.99], [0.77, 1.65, 40.31], [5.02, 0.57, 40.19], [3.81, 1.74, 39.21], [2.01, 0.51, 39.16], [3.95, 1.85, 37.06], [1.87, 0.4, 37.0], [1.14, 1.91, 36.03], [2.7, 2.99, 35.91], [0.77, 1.65, 34.23], [5.02, 0.57, 34.11], [3.81, 1.74, 33.14], [2.01, 0.51, 33.08], [3.92, 1.87, 30.97], [1.87, 0.41, 30.93], [1.12, 1.93, 29.98], [2.66, 3.02, 29.84], [0.75, 1.67, 28.18], [5.02, 0.6, 28.03], [3.71, 1.8, 27.14], [2.1, 0.42, 27.17], [2.01, 4.53, 49.13], [5.7, 3.05, 49.11], [4.98, 4.56, 48.21], [0.77, 5.67, 48.05], [4.64, 4.34, 46.36], [3.08, 3.26, 46.24], [1.87, 4.42, 45.28], [0.07, 3.19, 45.23], [2.01, 4.53, 43.13], [5.74, 3.08, 43.08], [5.01, 4.59, 42.11], [0.76, 5.67, 41.99], [4.64, 4.33, 40.31], [3.08, 3.25, 40.19], [1.87, 4.42, 39.21], [0.08, 3.19, 39.16], [2.01, 4.53, 37.06], [5.74, 3.08, 37.0], [5.01, 4.59, 36.03], [0.76, 5.67, 35.91], [4.64, 4.33, 34.23], [3.08, 3.25, 34.11], [1.87, 4.42, 33.14], [0.08, 3.19, 33.08], [1.99, 4.55, 30.98], [5.72, 3.1, 30.94], [5.0, 4.61, 29.97], [0.76, 5.69, 29.8], [4.55, 4.37, 28.22], [2.94, 3.33, 28.0], [1.67, 4.39, 26.9], [5.69, 3.12, 27.05], [0.08, 7.21, 49.13], [3.77, 5.73, 49.11], [3.04, 7.24, 48.21], [4.64, 0.31, 48.05], [2.7, 7.01, 46.36], [1.15, 5.94, 46.24], [5.74, 7.1, 45.28], [3.94, 5.87, 45.23], [0.08, 7.21, 43.13], [3.81, 5.76, 43.08], [3.08, 7.27, 42.11], [4.63, 0.31, 41.99], [2.7, 7.01, 40.31], [1.15, 5.93, 40.19], [5.74, 7.1, 39.21], [3.95, 5.87, 39.16], [0.08, 7.21, 37.06], [3.81, 5.76, 37.0], [3.08, 7.27, 36.03], [4.63, 0.31, 35.91], [2.7, 7.01, 34.23], [1.15, 5.93, 34.11], [5.74, 7.1, 33.14], [3.95, 5.87, 33.08], [0.09, 7.21, 30.97], [3.81, 5.77, 30.96], [3.1, 7.26, 30.0], [4.64, 0.32, 29.84], [2.79, 6.93, 28.21], [1.2, 5.88, 27.98], [0.13, 7.2, 26.94], [4.18, 5.93, 27.0]], "largest_force_eV_per_A": 0.078}, "run_times": ["structure search with the learned potential PET-MAD and D3 (166 atoms): 373 s on 16 vCPUs (AMD EPYC).", "r²SCAN+rVV10 potentials and edges of a bulk crystal in our DFT code, 2 runs (8 to 20 atoms): 4 to 6 s each on 16 vCPUs (AMD EPYC).", "HSE06 band edges of a bulk crystal in our DFT code (20 atoms): 122 s on 60 vCPUs (AMD EPYC).", "HSE06 band edges of a bulk crystal in our DFT code (8 atoms): 5 s on 16 vCPUs (AMD EPYC).", "r²SCAN+rVV10 relaxation of a slab in our DFT code, 3 runs (70 to 166 atoms): 100 to 1,103 s each on 16 vCPUs (Intel Xeon).", "r²SCAN+rVV10 single point of a slab in our DFT code, 3 runs (70 to 166 atoms): 55 to 436 s each on 16 vCPUs (Intel Xeon)."]}